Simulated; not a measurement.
{"material": "4H SiC(0001)A on R-3m RbSmO₂(0001)", "family": "junctions of semiconductors and insulators", "design": {"substrate": "RbSmO2", "film": "SiC 4H", "fit": 1}, "method": "One abrupt interface between two stoichiometric slabs in vacuum, at 0 K, with the film strained to the substrate. Each crystal was relaxed beforehand in r²SCAN+rVV10 in VASP. The learned potential PET-MAD ranked its faces and endings, and with D3 chose the arrangement, and but for a ferromagnet set the film's thinning and inner displacements and each slab's far face, which DFT holds as they are. r²SCAN+rVV10 in our DFT code (PAW, 480 eV, dipole correction) relaxed up to 6 Å on each side of the interface, and the same atoms of each slab alone, for up to three pairs of endings. The values are those of the pair with the highest work of separation less what its two cuts cost in the potential. Band edges are those of the unstrained bulk crystals in HSE06, plus any spin–orbit shift from r²SCAN in VASP, lined up by the atoms' potentials in each slab's middle, and followed to the interface along any field there.", "check_against_measurements": {"summary": "The valence offsets were compared with published measurements on 103 pairs, whatever face was measured, and the conduction offsets on 40, many of them derived from measured gaps. They were 0.91 and 0.93 eV off (root mean square). Half of the valence offsets were within 0.38 eV, but 19 missed by over 1 eV, and the worst by 3.9 eV. Sorted afterwards, those with a face that is said to be made neutral by a partly filled plane, or with a warning of a field, did no better than predicting no change, and those with a gap of over 6 eV were about 1.2 eV off. The work and the dipole are unchecked. About a fifth of the library was added after this comparison: most of its magnets, ordered alloys and semimetals, every crystal of over 24 atoms, and those with Pr, Nd or a noble gas.", "properties": {"valence offset": {"bar": "missed, with a mean error in a change of 0.92 eV, against a bar of 0.35 and 1.76 for predicting no change", "least_change_taken_as_resolved": "0.95 eV"}, "conduction offset": {"bar": "missed, with a mean error in a change of 0.70 eV, against a bar of 0.35 and 1.42 for predicting no change", "least_change_taken_as_resolved": "0.95 eV"}}}, "known_limit": "Where our DFT code holds a lanthanide's 4f shell in the core, it uses pslibrary's PAW files with an added f projector. That projector was set by agreement with VASP, so a repeat in VASP isn't wholly independent. Where a line on other endings gives only their values, their warnings weren't printed. Such an ending may have a field, charge in its bands, next to no gap or rearranged atoms, as about half of those in a test of junctions did.", "warnings": ["The 4f electrons of Sm are held in the core, as for a trivalent atom.", "Nothing tests whether the two crystals would react, or whether this interface could be grown. Other faces, endings or oxygen contents can give very different values."], "caution": "Some of these results are doubtful; see the notes after them.", "substrate": {"formula": "RbSmO2", "space_group": "R-3m", "lattice_lengths_A": [3.572, 3.572, 19.51], "face": "(0001)", "cells_in_the_ending": 2, "outer_planes_before_relaxing": "Rb, O₂ at 2.1 Å", "hse06_gap_eV": 4.88, "spin_orbit_coupling_included": true, "bare_ionisation_energy_eV": 2.38, "bare_electron_affinity_eV": -2.51}, "film": {"formula": "SiC", "space_group": "P6_3mc (4H)", "lattice_lengths_A": [3.074, 3.074, 10.063], "face": "(0001)A", "cells_in_the_ending": 4, "outer_planes_before_relaxing": "C, Si₄ at 1.9 Å, C₄ at 2.5 Å", "hse06_gap_eV": 3.14, "spin_orbit_coupling_included": false, "bare_ionisation_energy_eV": 7.29, "bare_electron_affinity_eV": 4.15}, "fit": "8 cells of SiC(0001)A on 6 of RbSmO₂(0001), with [11-20] along [1-100], in 66.3 Å² and 232 atoms; the film is strained by +0.6% and +0.6% in the plane and −0.1% along its normal", "values": {"valence_offset_eV": -1.86, "conduction_offset_eV": -3.6, "work_of_separation_J_per_m2": 0.44, "shortest_distance_across_A": 3.3, "interface_dipole_eV": 3.05, "alignment": "staggered (type II), with the lower conduction edge in SiC and the higher valence edge in RbSmO₂"}, "standard_errors": {"valence_offset_eV": 0.14, "conduction_offset_eV": 0.14}, "definitions": {"valence_offset_eV": "The film's valence edge less the substrate's.", "conduction_offset_eV": "The film's conduction edge less the substrate's.", "work_of_separation_J_per_m2": "The energy to part the interface into two relaxed slabs, with the film still strained.", "shortest_distance_across_A": "The shortest distance between an atom of the substrate and one of the film.", "interface_dipole_eV": "How far joining raises the film's levels against the substrate's, from where a common vacuum level puts them.", "standard_errors": "Rough allowances for tied endings, a field in a slab or charge in r²SCAN's bands. They aren't statistical, and leave out the method's own error."}, "search": ["the learned potential PET-MAD, with D3's dispersion, relaxed 30 placings of 3 pairs of endings, and has a work of separation of 0.62 J/m² for this one", "RbSmO₂(0001) is made neutral by a partly filled outer plane, and ends, before relaxing and in 2 cells of its face, in Rb, O₂ at 2.1 Å", "SiC(0001)A is made neutral by a partly filled outer plane, and ends, before relaxing and in 4 cells of its face, in C, Si₄ at 1.9 Å, C₄ at 2.5 Å", "the potential has no spin, and was given Y in place of Sm"], "other_endings": ["in the same DFT with SiC ending in another arrangement of the same planes, which ranks 0.09 J/m² behind: valence offset −2.03 eV, conduction offset −3.77 eV, dipole +3.24 eV and work of separation 0.38 J/m²", "in the same DFT with SiC ending in Si₃, C₄ at 0.6 Å, Si₄ at 2.5 Å, which ranks 0.27 J/m² behind: valence offset −1.35 eV, conduction offset −3.09 eV, dipole +1.56 eV and work of separation 0.25 J/m²"], "bonding": "shortest distance across 3.30 Å (C–Rb, the film's atom first); contacts within 1.17 times their covalent radii and 0.7 Å of both atoms' shortest: C–Rb 4.5 per nm² at 3.30–3.34 Å", "structure": {"cell_A": [[-5.358, -3.093, 0.0], [5.358, -9.28, 0.0], [0.0, 0.0, 60.48]], "symbols": "Rb O O Sm Sm O O Rb Rb O O Sm Sm O O Rb Rb O O Sm Sm O O Rb Rb O O Sm Sm O O Rb Rb O O Sm Sm O O Rb Rb O O Sm Sm O O Rb Rb O O Sm Sm O O Rb Rb O O Sm Sm O O Rb Rb O O Sm Sm O O Rb C C C Si Si Si Si C C C C Si Si Si Si C C C C Si Si Si Si C C C C Si Si Si Si C C C C Si Si Si Si C C C C Si Si Si Si C C C C Si Si Si Si C C C C Si Si Si Si C C C C Si Si Si Si C C C C Si Si Si Si C C C C Si Si Si Si C C C C Si Si Si Si C C C C Si Si Si Si C C C C Si Si Si Si C C C C Si Si Si Si C C C C Si Si Si Si C C C C Si Si Si Si C C C C Si Si Si Si C C C C Si Si Si Si C C C C Si Si Si Si C", "substrate_atoms": 72, "positions_from_the_learned_potential_A": [[-0.13, -6.27, 7.28], [-1.74, -7.19, 9.21], [1.71, -7.26, 9.09], [1.8, -5.15, 10.16], [-0.02, -8.26, 10.3], [0.02, -6.17, 11.39], [3.53, -6.21, 11.34], [1.79, -7.22, 13.42], [-1.79, -7.22, 13.42], [0.0, -8.25, 15.5], [1.79, -5.16, 15.5], [3.57, -6.19, 16.67], [0.0, -6.19, 16.67], [1.79, -7.22, 17.85], [-1.79, -7.22, 17.85], [1.79, -5.16, 19.93], [0.0, -8.25, 19.93], [-0.02, -6.2, 21.88], [-1.76, -9.25, 21.93], [-1.81, -7.23, 23.15], [1.8, -7.2, 23.03], [1.74, -5.18, 24.08], [0.06, -8.21, 24.18], [-0.01, -6.2, 26.12], [-1.92, -3.17, 7.28], [-3.53, -4.1, 9.21], [-0.08, -4.17, 9.09], [0.01, -2.06, 10.16], [-1.81, -5.17, 10.3], [-1.76, -3.08, 11.39], [1.74, -3.12, 11.34], [0.0, -4.12, 13.42], [-3.57, -4.12, 13.42], [-1.79, -5.16, 15.5], [0.0, -2.06, 15.5], [1.79, -3.09, 16.67], [-1.79, -3.09, 16.67], [-0.0, -4.12, 17.85], [-3.57, -4.12, 17.85], [0.0, -2.06, 19.93], [-1.79, -5.16, 19.93], [-1.8, -3.1, 21.88], [-3.54, -6.17, 21.93], [-3.58, -4.13, 23.15], [0.01, -4.12, 23.04], [-0.04, -2.08, 24.07], [-1.73, -5.11, 24.18], [-1.68, -2.98, 26.1], [1.66, -9.36, 7.28], [0.04, -10.29, 9.21], [3.5, -10.35, 9.09], [3.58, -8.24, 10.16], [1.77, -11.35, 10.3], [1.81, -9.27, 11.39], [5.32, -9.3, 11.34], [3.57, -10.31, 13.42], [0.0, -10.31, 13.42], [1.79, -11.34, 15.5], [3.57, -8.25, 15.5], [5.36, -9.28, 16.67], [1.79, -9.28, 16.67], [3.57, -10.31, 17.85], [-0.0, -10.31, 17.85], [3.57, -8.25, 19.93], [1.79, -11.34, 19.93], [1.77, -9.28, 21.88], [0.04, -12.35, 21.93], [-0.01, -10.32, 23.16], [3.59, -10.3, 23.02], [3.54, -8.27, 24.07], [1.86, -11.3, 24.18], [1.99, -9.18, 26.11], [1.0, -2.48, 53.19], [-1.72, -7.1, 53.2], [-1.72, -4.05, 53.2], [-0.03, -7.31, 52.7], [-0.02, -3.86, 52.7], [2.97, -5.58, 52.7], [-2.6, -5.57, 52.77], [0.09, -7.1, 50.8], [0.09, -4.05, 50.8], [2.74, -5.58, 50.79], [-2.6, -5.58, 50.79], [-3.48, -4.04, 50.19], [1.87, -4.02, 50.19], [-0.81, -2.48, 50.19], [-0.83, -5.58, 50.19], [-3.49, -4.03, 48.29], [1.87, -4.03, 48.29], [-0.81, -2.48, 48.29], [-0.81, -5.57, 48.29], [0.08, -7.12, 47.68], [0.08, -4.03, 47.68], [2.76, -5.57, 47.68], [-2.6, -5.57, 47.68], [0.08, -7.12, 45.79], [0.08, -4.03, 45.79], [2.76, -5.57, 45.79], [-2.6, -5.57, 45.79], [0.97, -5.58, 45.16], [0.97, -2.48, 45.16], [-1.7, -7.12, 45.16], [-1.7, -4.03, 45.16], [0.98, -5.58, 43.27], [0.98, -2.48, 43.27], [-1.7, -7.12, 43.27], [-1.7, -4.03, 43.27], [0.08, -7.12, 42.65], [0.08, -4.03, 42.65], [2.76, -5.58, 42.65], [-2.6, -5.58, 42.65], [0.08, -7.12, 40.76], [0.08, -4.03, 40.76], [2.76, -5.57, 40.76], [-2.6, -5.57, 40.76], [-3.49, -4.03, 40.13], [1.87, -4.03, 40.13], [-0.81, -2.48, 40.13], [-0.81, -5.57, 40.13], [-3.49, -4.03, 38.24], [1.87, -4.03, 38.24], [-0.81, -2.48, 38.24], [-0.81, -5.57, 38.24], [0.08, -7.12, 37.62], [0.08, -4.03, 37.62], [2.76, -5.57, 37.62], [-2.6, -5.57, 37.62], [0.08, -7.12, 35.73], [0.08, -4.03, 35.73], [2.76, -5.57, 35.73], [-2.6, -5.57, 35.73], [0.97, -5.58, 35.1], [0.97, -2.48, 35.1], [-1.7, -7.12, 35.1], [-1.7, -4.03, 35.1], [0.97, -5.56, 33.19], [0.96, -2.5, 33.19], [-1.71, -7.12, 33.22], [-1.69, -4.03, 33.19], [0.08, -7.12, 32.65], [0.08, -4.03, 32.47], [2.76, -5.57, 32.64], [-2.6, -5.58, 32.65], [0.11, -7.12, 30.77], [0.08, -4.03, 30.27], [2.75, -5.59, 30.76], [-2.61, -5.56, 30.77], [-3.49, -4.03, 30.5], [2.09, -4.03, 29.93], [-0.92, -2.31, 29.95], [-0.91, -5.75, 29.96], [-1.69, -7.11, 28.79], [1.0, -8.67, 53.19], [3.63, -10.19, 53.2], [3.64, -7.15, 53.2], [-0.03, -1.12, 52.7], [-0.02, -10.04, 52.7], [-2.39, -2.48, 52.7], [2.76, -8.67, 52.77], [0.09, -0.92, 50.8], [0.09, -10.24, 50.8], [-2.62, -2.48, 50.79], [2.76, -8.67, 50.79], [1.87, -7.14, 50.19], [1.87, -10.2, 50.19], [-0.81, -8.67, 50.19], [4.53, -8.67, 50.19], [1.87, -7.12, 48.29], [1.87, -10.21, 48.29], [-0.81, -8.67, 48.29], [4.55, -8.67, 48.29], [0.08, -0.93, 47.68], [0.08, -10.21, 47.68], [-2.6, -2.48, 47.68], [2.76, -8.67, 47.68], [0.08, -0.93, 45.79], [0.08, -10.22, 45.79], [-2.6, -2.48, 45.79], [2.76, -8.67, 45.79], [0.97, -11.76, 45.16], [0.97, -8.67, 45.16], [3.65, -10.22, 45.16], [3.65, -7.12, 45.16], [0.98, -11.76, 43.27], [0.98, -8.67, 43.27], [3.65, -10.22, 43.27], [3.65, -7.12, 43.27], [0.08, -0.93, 42.65], [0.08, -10.22, 42.65], [-2.6, -2.48, 42.65], [2.76, -8.67, 42.65], [0.08, -0.93, 40.76], [0.08, -10.21, 40.76], [-2.6, -2.48, 40.76], [2.76, -8.67, 40.76], [1.87, -7.12, 40.13], [1.87, -10.21, 40.13], [-0.81, -8.67, 40.13], [4.55, -8.67, 40.13], [1.87, -7.12, 38.24], [1.87, -10.21, 38.24], [-0.81, -8.67, 38.24], [4.55, -8.67, 38.24], [0.08, -0.93, 37.62], [0.08, -10.21, 37.62], [-2.6, -2.48, 37.62], [2.76, -8.67, 37.62], [0.08, -0.93, 35.73], [0.08, -10.22, 35.73], [-2.6, -2.48, 35.73], [2.76, -8.67, 35.73], [0.97, -11.76, 35.1], [0.97, -8.67, 35.1], [3.65, -10.22, 35.1], [3.65, -7.12, 35.1], [0.96, -11.75, 33.19], [0.97, -8.69, 33.19], [3.65, -10.22, 33.22], [3.67, -7.12, 33.19], [0.07, -0.94, 32.64], [0.08, -10.22, 32.47], [-2.6, -2.48, 32.65], [2.76, -8.67, 32.64], [0.1, -0.94, 30.76], [0.08, -10.22, 30.25], [-2.61, -2.5, 30.77], [2.75, -8.65, 30.76], [1.87, -7.12, 30.49], [2.07, -10.22, 29.95], [-0.91, -8.49, 29.93], [4.44, -8.86, 29.92], [3.63, -10.24, 28.78]], "relaxed_positions_A": [[-0.13, -6.27, 7.28], [-1.74, -7.19, 9.21], [1.71, -7.26, 9.09], [1.8, -5.15, 10.16], [-0.02, -8.26, 10.3], [0.02, -6.17, 11.39], [3.53, -6.21, 11.34], [1.79, -7.22, 13.42], [-1.79, -7.22, 13.42], [0.0, -8.25, 15.5], [1.79, -5.16, 15.5], [3.57, -6.19, 16.67], [0.0, -6.19, 16.67], [1.79, -7.22, 17.85], [-1.79, -7.22, 17.85], [1.79, -5.16, 19.93], [0.0, -8.25, 19.93], [-0.04, -6.21, 21.94], [-1.74, -9.25, 22.01], [-1.8, -7.23, 23.26], [1.79, -7.21, 23.09], [1.72, -5.19, 24.22], [0.08, -8.2, 24.35], [0.05, -6.16, 26.21], [-1.92, -3.17, 7.28], [-3.53, -4.1, 9.21], [-0.08, -4.17, 9.09], [0.01, -2.06, 10.16], [-1.81, -5.17, 10.3], [-1.76, -3.08, 11.39], [1.74, -3.12, 11.34], [0.0, -4.12, 13.42], [-3.57, -4.12, 13.42], [-1.79, -5.16, 15.5], [0.0, -2.06, 15.5], [1.79, -3.09, 16.67], [-1.79, -3.09, 16.67], [0.0, -4.12, 17.85], [-3.57, -4.12, 17.85], [0.0, -2.06, 19.93], [-1.79, -5.16, 19.93], [-1.82, -3.11, 21.94], [-3.53, -6.16, 22.02], [-3.58, -4.13, 23.27], [0.01, -4.12, 23.09], [-0.06, -2.09, 24.23], [-1.71, -5.11, 24.35], [-1.63, -2.98, 26.22], [1.66, -9.36, 7.28], [0.04, -10.29, 9.21], [3.5, -10.35, 9.09], [3.58, -8.24, 10.16], [1.77, -11.35, 10.3], [1.81, -9.27, 11.39], [5.32, -9.3, 11.34], [3.57, -10.31, 13.42], [0.0, -10.31, 13.42], [1.79, -11.34, 15.5], [3.57, -8.25, 15.5], [5.36, -9.28, 16.67], [1.79, -9.28, 16.67], [3.57, -10.31, 17.85], [0.0, -10.31, 17.85], [3.57, -8.25, 19.93], [1.79, -11.34, 19.93], [1.75, -9.3, 21.94], [0.05, -12.35, 22.02], [-0.01, -10.31, 23.28], [3.58, -10.3, 23.08], [3.51, -8.28, 24.22], [1.88, -11.29, 24.36], [1.97, -9.18, 26.22], [0.99, -2.49, 53.24], [-1.73, -7.1, 53.24], [-1.72, -4.06, 53.24], [-0.04, -7.31, 52.74], [-0.03, -3.86, 52.74], [2.97, -5.58, 52.74], [-2.61, -5.58, 52.82], [0.09, -7.11, 50.84], [0.09, -4.05, 50.84], [2.73, -5.58, 50.84], [-2.6, -5.58, 50.83], [-3.49, -4.05, 50.23], [1.87, -4.02, 50.23], [-0.82, -2.49, 50.23], [-0.83, -5.58, 50.23], [-3.5, -4.03, 48.34], [1.86, -4.03, 48.34], [-0.82, -2.48, 48.34], [-0.82, -5.58, 48.34], [0.08, -7.13, 47.72], [0.08, -4.03, 47.72], [2.76, -5.58, 47.72], [-2.6, -5.58, 47.72], [0.08, -7.13, 45.83], [0.08, -4.03, 45.83], [2.76, -5.58, 45.83], [-2.6, -5.58, 45.83], [0.97, -5.58, 45.2], [0.97, -2.49, 45.2], [-1.71, -7.13, 45.2], [-1.71, -4.03, 45.2], [0.97, -5.58, 43.31], [0.97, -2.49, 43.31], [-1.71, -7.13, 43.31], [-1.71, -4.03, 43.31], [0.08, -7.13, 42.69], [0.08, -4.03, 42.69], [2.76, -5.58, 42.69], [-2.6, -5.58, 42.69], [0.08, -7.13, 40.8], [0.08, -4.03, 40.8], [2.76, -5.58, 40.8], [-2.6, -5.58, 40.8], [-3.49, -4.03, 40.17], [1.87, -4.03, 40.17], [-0.81, -2.48, 40.17], [-0.81, -5.58, 40.17], [-3.5, -4.03, 38.28], [1.86, -4.03, 38.28], [-0.82, -2.48, 38.28], [-0.82, -5.58, 38.28], [0.08, -7.13, 37.66], [0.08, -4.03, 37.66], [2.76, -5.58, 37.66], [-2.6, -5.58, 37.66], [0.08, -7.13, 35.77], [0.08, -4.03, 35.77], [2.76, -5.58, 35.77], [-2.6, -5.58, 35.77], [0.97, -5.58, 35.15], [0.97, -2.49, 35.15], [-1.71, -7.13, 35.15], [-1.71, -4.03, 35.15], [0.96, -5.56, 33.24], [0.96, -2.5, 33.24], [-1.71, -7.13, 33.27], [-1.69, -4.03, 33.24], [0.08, -7.13, 32.67], [0.08, -4.04, 32.51], [2.76, -5.58, 32.66], [-2.6, -5.58, 32.68], [0.1, -7.13, 30.82], [0.08, -4.03, 30.31], [2.75, -5.6, 30.81], [-2.62, -5.56, 30.81], [-3.5, -4.04, 30.54], [2.08, -4.04, 29.98], [-0.92, -2.31, 29.99], [-0.92, -5.76, 30.0], [-1.69, -7.12, 28.88], [0.99, -8.67, 53.24], [3.63, -10.2, 53.24], [3.63, -7.15, 53.24], [-0.04, -1.12, 52.74], [-0.03, -10.05, 52.74], [-2.39, -2.49, 52.74], [2.75, -8.67, 52.82], [0.09, -0.92, 50.84], [0.09, -10.24, 50.84], [-2.63, -2.49, 50.84], [2.76, -8.67, 50.83], [1.87, -7.14, 50.23], [1.87, -10.21, 50.23], [-0.82, -8.68, 50.23], [4.53, -8.67, 50.23], [1.86, -7.13, 48.34], [1.86, -10.22, 48.34], [-0.82, -8.67, 48.34], [4.54, -8.67, 48.34], [0.08, -0.94, 47.72], [0.08, -10.22, 47.72], [-2.6, -2.49, 47.72], [2.76, -8.67, 47.72], [0.08, -0.94, 45.83], [0.08, -10.22, 45.83], [-2.6, -2.49, 45.83], [2.76, -8.67, 45.83], [0.97, -11.77, 45.2], [0.97, -8.67, 45.2], [3.65, -10.22, 45.2], [3.65, -7.13, 45.2], [0.97, -11.77, 43.31], [0.97, -8.67, 43.31], [3.65, -10.22, 43.31], [3.65, -7.13, 43.31], [0.08, -0.94, 42.69], [0.08, -10.22, 42.69], [-2.6, -2.49, 42.69], [2.76, -8.67, 42.69], [0.08, -0.94, 40.8], [0.08, -10.22, 40.8], [-2.6, -2.48, 40.8], [2.76, -8.67, 40.8], [1.87, -7.13, 40.17], [1.87, -10.22, 40.17], [-0.81, -8.67, 40.17], [4.54, -8.67, 40.17], [1.86, -7.13, 38.28], [1.86, -10.22, 38.28], [-0.82, -8.67, 38.28], [4.54, -8.67, 38.28], [0.08, -0.94, 37.66], [0.08, -10.22, 37.66], [-2.6, -2.49, 37.66], [2.76, -8.67, 37.66], [0.08, -0.94, 35.77], [0.08, -10.22, 35.77], [-2.6, -2.49, 35.77], [2.76, -8.67, 35.77], [0.97, -11.77, 35.15], [0.97, -8.67, 35.15], [3.65, -10.22, 35.15], [3.65, -7.13, 35.15], [0.95, -11.75, 33.24], [0.96, -8.69, 33.24], [3.65, -10.22, 33.26], [3.67, -7.13, 33.24], [0.07, -0.94, 32.67], [0.07, -10.21, 32.5], [-2.61, -2.49, 32.68], [2.75, -8.67, 32.67], [0.1, -0.94, 30.81], [0.08, -10.23, 30.31], [-2.62, -2.51, 30.82], [2.74, -8.65, 30.81], [1.86, -7.12, 30.42], [2.07, -10.22, 30.0], [-0.92, -8.49, 29.99], [4.43, -8.86, 29.98], [3.64, -10.24, 28.87]], "largest_force_eV_per_A": 0.14}, "notes_on_the_results": {"warnings": ["Alone, the slab of RbSmO₂ has states deep in its gap, as a face that isn't fully reconstructed does. Its bare levels, the dipole and the work may therefore be far from a real surface's.", "The slab of SiC carries a field, by which its levels are put 0.95 eV lower at the interface than in its middle. The values are less sure for that.", "Alone, the slab of SiC has states deep in its gap, as a face that isn't fully reconstructed does. Its bare levels, the dipole and the work may therefore be far from a real surface's.", "The joined cell has next to no gap in r²SCAN, so the offsets depend on how the states there are filled.", "The interface has rearranged, moving an atom of C in SiC by 1.9 Å. The work includes that, and another search could end elsewhere."]}, "run_times": ["structure search with the learned potential PET-MAD and D3 (232 atoms): 1,166 s on 16 vCPUs (AMD EPYC).", "r²SCAN+rVV10 potentials and edges of a bulk crystal in our DFT code, 2 runs (4 to 8 atoms): 6 to 9 s each on 16 vCPUs (AMD EPYC, Intel Xeon).", "HSE06 band edges of a bulk crystal in our DFT code (4 atoms): 40 s on 16 vCPUs (AMD EPYC).", "HSE06 band edges of a bulk crystal in our DFT code (8 atoms): 6 s on 16 vCPUs (AMD EPYC).", "r²SCAN+rVV10 relaxation of a slab in our DFT code, 7 runs (72 to 232 atoms): 159 to 1,633 s each on 16 vCPUs (AMD EPYC, Intel Xeon).", "r²SCAN+rVV10 single point of a slab in our DFT code, 7 runs (72 to 232 atoms): 63 to 446 s each on 16 vCPUs (AMD EPYC, Intel Xeon)."]}